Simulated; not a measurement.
{"formula": "FrS2AtO8", "space_group": "C2/m", "property": "Bader charges", "method": {"name": "r²SCAN, with Bader's analysis of the density", "program": "our DFT code", "known_error": "In our tests on over 100 crystals, our DFT code's and VASP's mean charges of an element differed by 0.01 e in the median, and by about 0.3 e at most, in perchlorates, where our DFT code's match a calculation with all the electrons."}, "notes": ["Sites are numbered by element in the order of the structure's list, and are given only where an element's atoms differ by 0.05 e or more.", "A Bader charge is not an oxidation state: in a salt it's usually smaller, and in an alloy it also counts how the atoms share the space.", "Our own script averages the atoms' charges, and gives any maximum of the density on a bond between two like atoms of a non-metal or metalloid to those atoms.", "The values leave out spin–orbit coupling.", "The remaining notes are on the crystal's structure and ground state.", "Nearly all the compounds of At and Fr from which the hull is built are copies of like elements' compounds, so a missing competing phase is likelier than usual.", "Spin–orbit coupling, left out unless a result names it, is strong in At. In our r²SCAN tests it raised four astatides' formation energies by 0.2 eV per At atom, lowered KAtF₄'s by as much, and narrowed the astatides' gaps by up to 0.9 eV.", "The gap in r²SCAN is typically 20 to 30% too narrow, by our tests."], "structure": {"cell": {"a": 10.066, "b": 5.345, "c": 9.52, "beta": 112.4}, "sites": [["Fr", "2a", 0, 0, 0], ["S", "4i", 0.4049, 0, 0.2666], ["At", "2c", 0, 0, 0.5], ["O", "4i", 0.2915, 0, 0.3237], ["O", "4i", 0.3627, 0, 0.1033], ["O", "8j", 0.0056, 0.2753, 0.3287]], "relaxed_in": "r²SCAN", "starting_structure": "a guess, made by putting other elements into another crystal's structure, with its cell estimated from like compounds, by learned potentials and a fit to DFT's volumes"}, "values": {"mean_charges_e": {"Fr": 0.95, "S": 4.01, "At": 1.87, "O": -1.36}, "charges_of_unlike_sites_e": {"O1": -1.41, "O2": -1.4, "O3": -1.31}, "mean_basin_volumes_Å3": {"Fr": 40.6, "S": 3.8, "At": 28.7, "O": 17.4}}, "ground_state": {"method": "r²SCAN", "program": "our DFT code", "energy_above_hull_meV_per_atom": 0, "magnetic_order": "none"}, "notes_on_the_results": {"notes": ["The basins leave out 9% of the cell, where the density is under 0.001 electrons per bohr³."]}, "run_times": {"this_property": ["Our DFT code, r²SCAN single point with Bader charges (12 atoms, 192 k-points): 80 s on 4 vCPUs (Intel Xeon)."]}}